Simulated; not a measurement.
{"formula": "Pd2Ag5Al", "space_group": "Pbam", "property": "Bader charges", "method": {"name": "r²SCAN, with Bader's analysis of the density", "program": "our DFT code", "known_error": "In our tests on over 100 crystals, our DFT code's and VASP's mean charges of an element differed by 0.01 e in the median, and by about 0.3 e at most, in perchlorates, where our DFT code's match a calculation with all the electrons."}, "notes": ["Sites are numbered by element in the order of the structure's list, and are given only where an element's atoms differ by 0.05 e or more.", "A Bader charge is not an oxidation state: in a salt it's usually smaller, and in an alloy it also counts how the atoms share the space.", "Our own script averages the atoms' charges, and gives any maximum of the density on a bond between two like atoms of a non-metal or metalloid to those atoms.", "Electrons between the atoms, as in an electride, count as an atom's unless the density has a maximum there."], "structure": {"cell": {"a": 5.719, "b": 11.356, "c": 4.002}, "sites": [["Pd", "4g", 0.1885, 0.3948, 0], ["Ag", "2b", 0, 0, 0.5], ["Ag", "4g", 0.1997, 0.1351, 0], ["Ag", "4h", 0.0536, 0.7486, 0.5], ["Al", "2d", 0, 0.5, 0.5]], "relaxed_in": "r²SCAN", "starting_structure": "a guess, made by putting other elements into a known structure and scaling its cell"}, "values": {"mean_charges_e": {"Pd": -0.71, "Ag": -0.04, "Al": 1.59}, "charges_of_unlike_sites_e": {"Ag1": -0.1, "Ag2": 0.0, "Ag3": -0.04}, "mean_basin_volumes_Å3": {"Pd": 19.1, "Ag": 16.6, "Al": 8.4}}, "ground_state": {"method": "r²SCAN", "program": "our DFT code", "energy_above_hull_meV_per_atom": 100, "magnetic_order": "none"}, "run_times": {"this_property": ["Our DFT code, r²SCAN single point with Bader charges (16 atoms, 324 k-points): 25 s on 16 vCPUs (Intel Xeon)."]}}